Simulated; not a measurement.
{"property": "energy of a planar fault", "host": "Nb", "host_structure": "bcc", "fault": "coherent twin boundary on (1 1 2)", "condition": "+2% of biaxial strain", "series": ["The coherent twin boundary on (1 1 2) in bcc Nb, by biaxial strain"], "definition": "The energy is the excess over the perfect crystal, for each unit of the fault's area. The crystal is mirrored across the boundary. As it relaxed, its two sides moved 0.5 Å sideways from the ideal structure's. The strain lies in the fault's plane, and the crystal is free along the normal.", "method": "r²SCAN, with plane waves and PAW, in a periodic cell of 26 atoms with no vacuum, and two boundaries in its 34 Å. Its structure was searched for in the unstrained neutral crystal. The learned potential PET-MAD relaxed 32 shaken starts, of which 24 covered the two sides' translations, and 4 in cells doubled in the plane. r²SCAN relaxed the ideal structure, the potential's lowest and a shake of the best, with the atoms and the cell's third vector free. No atom was added or removed. The best was then shaken and relaxed again with the biaxial strain, so a quite different form that this favours would be missed. The plane waves faded out smoothly about a cutoff of 330 eV, with Gaussian smearing of 0.2 eV, and energies are taken to zero width. It was relaxed on 14×9×2 k-points, and its energy is on 28×17×3. The DFT code's search for lower electronic states ran on each final structure, and included magnetic ones. PBEsol, RPBE and LDA repeated it as single points on r²SCAN's structures, at 300, 300 and 300 eV. The structures were scaled by 0.991 for PBEsol, 1.008 for RPBE and 0.983 for LDA, which brings the pure host to that functional's own volume. There is no spin–orbit coupling, and no vibration or temperature. Neighbours are listed out to 3.49 Å, or to 1.22 times the nearest one's distance if that is more.", "known_errors": "Boundaries of this sort haven't been checked against measurements. Cells half as long again moved 14 faults' energies by 1.2 mJ/m² (0.5%) on average, and at most by 9 (2.5%). A search with about three times the starts changed none of 19 boundaries drawn at random. A metal's expansion is an estimate, corrected by the finer mesh's stress and a guessed stiffness, and can differ by 0.05 Å from its relaxed structure's. The effect of strain or of carriers hasn't been checked against measurements.", "fault_energy_mJ_per_m2": {"r2SCAN": 229, "PBEsol": 261, "RPBE": 227, "LDA": 275}, "agreement": "The methods agree on the sign. They span 48, or 19% of their mean size.", "at_the_fault_r2SCAN": {"energy_for_each_cell_of_the_plane_meV": 198.9, "area_of_that_cell_ang2": 13.91, "on_the_coarser_mesh_mJ_per_m2": 234, "expansion_along_the_normal_ang": 0.05, "nearest_inequivalent_atoms": [{"element": "Nb", "height_ang": -4.58, "neighbours_ang": "1 Nb at 2.731, 1 Nb at 2.762, 4 Nb at 2.903, 2 Nb at 2.918, 1 Nb at 3.278, 4 Nb at 3.309, 1 Nb at 3.325", "bader_charge_e": 0.01}, {"element": "Nb", "height_ang": -3.29, "neighbours_ang": "1 Nb at 2.742, 1 Nb at 2.810, 2 Nb at 2.884, 2 Nb at 2.901, 2 Nb at 2.918, 1 Nb at 3.253, 2 Nb at 3.308, 3 Nb at 3.318", "bader_charge_e": 0.0}, {"element": "Nb", "height_ang": -2.0, "neighbours_ang": "1 Nb at 2.714, 1 Nb at 2.731, 4 Nb at 2.885, 2 Nb at 2.918, 1 Nb at 3.278, 2 Nb at 3.319, 2 Nb at 3.386", "bader_charge_e": -0.03}, {"element": "Nb", "height_ang": -0.66, "neighbours_ang": "1 Nb at 2.714, 1 Nb at 2.810, 2 Nb at 2.887, 2 Nb at 2.918, 4 Nb at 3.089, 1 Nb at 3.253, 2 Nb at 3.386", "bader_charge_e": 0.02}]}, "perfect_crystal_r2SCAN": {"space_group": "Im-3m (229)", "unstrained_cell_to_which_the_indices_refer": {"a_ang": 3.304, "b_ang": 3.304, "c_ang": 3.304, "alpha": 90.0, "beta": 90.0, "gamma": 90.0}, "bulk_modulus_at_fixed_shape_and_sites_GPa": 174, "stress_xx_yy_zz_GPa_tension_positive": [1.1, 1.1, 0.0], "atoms": [{"element": "Nb", "neighbours_ang": "2 Nb at 2.756, 4 Nb at 2.898, 2 Nb at 2.918, 2 Nb at 3.299, 4 Nb at 3.319", "bader_charge_e": 0.0}]}, "structure_r2SCAN": {"space_group": "Pnnm (58)", "cell_ang": [[2.918, 0.0, 0.0], [0.0, 4.766, 0.0], [0.0, 0.0, 33.985]], "atoms_ang": ["Nb 0.504 2.380 0.617", "Nb 2.424 -0.003 1.911", "Nb 1.405 2.380 3.226", "Nb 0.378 -0.003 4.531", "Nb 2.270 2.380 5.828", "Nb 1.273 -0.003 7.111", "Nb 0.350 2.380 8.455", "Nb 1.809 -0.003 9.772", "Nb -0.186 2.380 11.116", "Nb 0.811 -0.003 12.398", "Nb 1.837 2.380 13.696", "Nb -0.054 -0.003 15.001", "Nb 0.965 2.380 16.316", "Nb 1.963 -0.003 17.610", "Nb 0.044 2.380 18.903", "Nb 1.062 -0.003 20.219", "Nb 2.090 2.380 21.524", "Nb 0.198 -0.003 22.821", "Nb 1.194 2.380 24.104", "Nb 2.118 -0.003 25.447", "Nb 0.659 2.380 26.764", "Nb 2.653 -0.003 28.108", "Nb 1.657 2.380 29.391", "Nb 0.631 -0.003 30.688", "Nb 2.522 2.380 31.993", "Nb 1.503 -0.003 33.309"]}, "run_times": ["r²SCAN relaxation of the perfect crystal, in the DFT code (1 atoms): 10 s on 8 vCPUs (AMD EPYC).", "a search of a boundary's structures on the learned potential PET-MAD (26 atoms): 52 s on 16 vCPUs (AMD EPYC).", "r²SCAN relaxation of a fault, with single points of it and of the perfect crystal, in the DFT code (26 atoms): 2,596 s on 16 vCPUs (Intel Xeon).", "r²SCAN relaxation of a fault under its strain or carriers, with single points of it and of the perfect crystal, in the DFT code (26 atoms): 726 s on 16 vCPUs (AMD EPYC).", "PBEsol search for the perfect crystal's volume, in the DFT code (1 atoms): 4 s on 8 vCPUs (AMD EPYC).", "PBEsol single points on r²SCAN's structures, in the DFT code (26 atoms): 269 s on 16 vCPUs (AMD EPYC).", "RPBE search for the perfect crystal's volume, in the DFT code (1 atoms): 4 s on 8 vCPUs (AMD EPYC).", "RPBE single points on r²SCAN's structures, in the DFT code (26 atoms): 273 s on 16 vCPUs (Intel Xeon).", "LDA search for the perfect crystal's volume, in the DFT code (1 atoms): 4 s on 8 vCPUs (AMD EPYC).", "LDA single points on r²SCAN's structures, in the DFT code (26 atoms): 252 s on 16 vCPUs (Intel Xeon)."]}